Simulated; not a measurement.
{"formula": "CmTiO3Cl", "space_group": "C2/m", "property": "magnetic ground state among collinear orders", "method": {"name": "r²SCAN", "program": "dft", "known_error": "On compounds of Ce, Yb and the actinides in our tests, it told rightly whether a magnet has a net moment or is an antiferromagnet in 29 of 41, and gave moments to 30 of 43 that have no magnetic order."}, "notes": ["The moments are spins alone, and a site's is that within a sphere whose radius is about 0.4 of its atom's shortest bond.", "The values with spin–orbit coupling rest on a further run, with no atom moved and the spins started along c. All the others leave it out.", "Nearly all the compounds of Cm from which the hull is built are copies of like elements' compounds, so a missing competing phase is likelier than usual.", "The gap in r²SCAN is typically 20 to 30% too narrow, by our tests.", "With spin–orbit coupling a gap in r²SCAN is usually too narrow, so it needn't be nearer the real one than the gap without."], "caution": "Some of these results are doubtful; see the notes after them.", "values": {"magnetic_order": "antiferromagnetic", "kind_of_order_is_decided_in_this_method": true, "net_moment_μB_per_formula_unit": 0.0, "site_moments_μB": {"Cm": [6.26, -6.26]}, "with_spin_orbit": {"sizes_of_spin_moments_μB": {"Cm": 6.08}}, "without_it_on_the_same_k_points": {"sizes_of_spin_moments_μB": {"Cm": 6.26}}, "list_of_orders": [{"order": "the ground state's order (spins opposed in all of the Cm–Cm pairs at 3.95 Å, half at 4.81 Å, none at 5.05 Å and all at 6.86 Å)", "energy_meV_per_magnetic_atom": -6.8}, {"order": "spins opposed in all of the Cm–Cm pairs at 3.95 Å, half at 4.81 Å, none at 5.05 Å and none at 6.86 Å", "energy_meV_per_magnetic_atom": -6.8}, {"order": "spins opposed in all of the Cm–Cm pairs at 3.95 Å, half at 4.81 Å, all at 5.05 Å and all at 6.86 Å", "energy_meV_per_magnetic_atom": -6.6}, {"order": "spins opposed in all of the Cm–Cm pairs at 3.95 Å, half at 4.81 Å, all at 5.05 Å and none at 6.86 Å", "energy_meV_per_magnetic_atom": -6.6}, {"order": "parallel spins", "energy_meV_per_magnetic_atom": 0}]}, "structure": {"cell": {"a": 9.753, "b": 3.949, "c": 10.215, "beta": 106.91}, "sites": [["Cm", "4i", 0.2199, 0, 0.2047], ["Ti", "4i", 0.3789, 0, 0.5648], ["O", "4i", 0.1676, 0, 0.4399], ["O", "4i", 0.3509, 0, 0.7376], ["O", "4i", 0.4229, 0, 0.3802], ["Cl", "4i", 0.1116, 0, 0.9027]], "relaxed_in": "r²SCAN", "starting_structure": "a guess, made by putting other elements into another crystal's structure, with its cell estimated from like compounds, by learned potentials and a fit to DFT's volumes"}, "ground_state": {"method": "r²SCAN", "program": "dft", "energy_above_hull_meV_per_atom": 3}, "notes_on_the_results": {"notes": ["By their coarse meshes of k-points, the list's energies can be several meV off.", "Spins are opposed in all of the Cm–Cm pairs at 3.95 Å and in half at 4.81 Å. The spins form (110) layers 1.6 to 2.0 Å apart, two up and two down.", "This is the lowest state found from 12 collinear starts. The list's distances and energies, per Cm, are from rougher runs with fewer k-points, on the structure relaxed from parallel spins. With the full k-points, and relaxed only where that promised a gain, this state lies 6.8 meV per Cm below parallel spins. Relaxing this order promised next to no gain, so its structure is the one to which the parallel start relaxed. The list leaves out further states, from −0.6 up."]}}